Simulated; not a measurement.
{"series": "Pairs of C on a site of Al with a defect on a site of Al in α-Al2O3, at the charge -1", "what_changes": "the partner", "about": "These values are gathered from the members' own records, and the series may have further members that aren't given here. A pair of members is compared in the methods that have both. The methods disagree on it if two put it in opposite orders, each by more than any stated margin, and it's otherwise too close to tell if one is within that margin. Signs are counted likewise. A percentage is null where the mean size is within the margin. Agreement between methods doesn't show that they're right.", "quantities": [{"quantity": "the relaxation volume with the Fermi level tied to the valence band's edge, in Å³", "methods_and_checks": ["Plane-wave PAW DFT, from supercells' stresses, with each method on its own lattice. Against measurements, and as a share of their mean size, HSE06 missed the volumes of 12 dopants in Si, Ge, GaAs and diamond by 20% on average, the pressure shifts of 16 levels in Si, Ge, GaAs and InP by 19%, and the traceless dipoles of 6 defects in Si and diamond by 26%, with every clear sign right. Most of those levels' shifts are largely the band's own. No other host was checked, and so no oxide or nitride."], "members": [{"member": "Ca on a site of Al", "HSE06": 14.7, "DD-r²SCAN": 14.3, "r²SCAN": 14.4}, {"member": "Mg on a site of Al", "HSE06": 3.9, "DD-r²SCAN": 3.6, "r²SCAN": 3.7}, {"member": "Y on a site of Al", "HSE06": 15.4, "DD-r²SCAN": 15.1, "r²SCAN": 15.4}, {"member": "Zn on a site of Al", "HSE06": 5.2, "DD-r²SCAN": 4.8, "r²SCAN": 4.9}, {"member": "a vacancy of Al", "HSE06": 5.8, "DD-r²SCAN": 5.2, "HSEsol": 4.8}], "agreement": {"margin": 0.7, "all methods": {"on_each_member's_sign": {"agree": 5, "disagree": 0}, "on_each_pair's_order": {"agree": 8, "disagree": 0, "too_close_to_tell": 2}}, "DD-r²SCAN against HSE06": {"on_each_member's_sign": {"agree": 5, "disagree": 0}, "on_each_pair's_order": {"agree": 8, "disagree": 0, "too_close_to_tell": 2}, "mean_difference": -0.4, "mean_absolute_difference_as_percent_of_the_mean_size": 4.4, "mean_absolute_difference_in_changes_between_members_as_percent_of_their_mean_size": 2.2}, "r²SCAN against HSE06": {"on_each_member's_sign": {"agree": 4, "disagree": 0}, "on_each_pair's_order": {"agree": 5, "disagree": 0, "too_close_to_tell": 1}, "mean_difference": -0.2, "mean_absolute_difference_as_percent_of_the_mean_size": 2.0, "mean_absolute_difference_in_changes_between_members_as_percent_of_their_mean_size": 2.3}}}]}